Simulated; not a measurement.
{"formula": "InCmSe2", "space_group": "R-3m", "property": "magnetic ordering temperature, exchange couplings and magnons", "method": {"name": "r²SCAN+rVV10 fit to collinear orders' energies, with a classical Monte Carlo", "program": "The DFT code and UppASD 6.0.2", "known_error": "Our tests had too few crystals with such spins to give its error."}, "notes": ["These values belong to the calculated collinear order, which may well not be the real one, and another order would have others.", "The couplings are from the energies of collinear orders, with the relaxed crystal held. 14 runs were made, in cells of up to 16 atoms. The k-meshes have 40 to 100 points.", "The Curie–Weiss temperature is much rougher than an ordering temperature, and can have the wrong sign where couplings compete.", "With the same couplings, quantum spins S would have mean-field and Curie–Weiss temperatures (S + 1)/S times as large as these classical ones.", "The remaining notes are on the crystal's structure and ground state.", "Nearly all the compounds of Cm from which the hull is built are copies of like elements' compounds, so a missing competing phase is likelier than usual.", "r²SCAN+rVV10 can choose the wrong magnetic order, or give one to a crystal that really has none."], "caution": "Some of these results are doubtful; see the notes after them.", "values": {"neel_temperature_K": null}, "structure": {"cell": {"a": 4.186, "c": 23.036}, "sites": [["In", "3a", 0, 0, 0], ["Cm", "3b", 0, 0, 0.5], ["Se", "6c", 0, 0, 0.2377]], "relaxed_in": "r²SCAN+rVV10", "starting_structure": "a guess, made by putting other elements into another crystal's structure, with its cell estimated from like compounds, by learned potentials and a fit to DFT's volumes"}, "ground_state": {"method": "r²SCAN+rVV10", "program": "dft", "energy_above_hull_meV_per_atom": 69, "magnetic_order": "antiferromagnetic"}, "notes_on_the_results": {"notes": ["Because of the f moments of Cm, none of the figures below is given as a value.", "They are fitted to E = −Σ J e·e over pairs of unit vectors, so a positive J favours parallel spins. There are 4 couplings, out to 8.4 Å, which take in those of longer bonds. Of the couplings, 1 is too small to tell from none, and taken as none. The fit misses the energies by 0.24 meV per spin, where those energies span 10 meV per spin. So large a misfit could hide weak couplings that matter, so the results are rough. The spins are Cm 7.0 μB, by the orders' net moments. Spin–orbit coupling is left out, and the functional describes the f moments of Cm badly, so what follows may be far from the truth.", "The chief couplings in meV, each with the first atom's number of such neighbours and how their spins lie: Cm–Cm −2.16 (6 at 4.19 Å, 67% opposed), −0.17 (6 at 8.05 Å, 33% opposed), −0.16 (6 at 8.37 Å, parallel).", "All of one atom's couplings add up to: Cm +3.04 meV. In such a sum each counts as positive where it favours this order. In the model, parallel spins lie 9.0 meV per spin above this order, with the structure held.", "Cooled in UppASD, the model ends in a spiral or canted state, 2.0 meV per spin below this order. That gain is 56.3% of the cooled state's energy. In that state the Cm–Cm pairs at 4.19 Å that are parallel in this order have a mean cosine of −0.50, and the Cm–Cm pairs at 4.19 Å that are opposed in this order have a mean cosine of −0.50.", "In a classical Monte Carlo (UppASD) the cooled state orders at 9.5 K, against 27 K in mean field. That state isn't the collinear order that was calculated. In one direction its order has next to no stiffness, since its layers or chains are hardly coupled or since couplings cancel, and a lone layer or chain of such spins never quite orders. So the Monte Carlo's figure is only an estimate: the temperature at which the order spreads across the finite sample that was simulated, or across one of its layers. Whether and where the real crystal orders would depend on its anisotropy and on quantum fluctuations, which are left out. The Curie–Weiss temperature is −58 K for these classical spins.", "The remaining notes are on the crystal's structure and ground state.", "In rougher runs, whose k-points may differ, another magnetic order lies only 1.6 meV per Cm above the one that is given, and has a gap in r²SCAN+rVV10 that is about 0.5 eV wider.", "At its size, the gap in r²SCAN+rVV10 is typically 20 to 40% too narrow, by our tests, and can be under half the real one."]}, "run_times": {"this_property": ["r²SCAN+rVV10 single point, 6 runs (8 atoms, spin-polarised): from 74 s (100 k-points) to 2.4 min (80 k-points) on 4 vCPUs (Intel Xeon), summing to 11 min.", "r²SCAN+rVV10 single point, 8 runs (16 atoms, spin-polarised): from 43 s (40 k-points) to 76 s (48 k-points) on 16 vCPUs, summing to 7.5 min.", "UppASD, classical Heisenberg Monte Carlo temperature scan with the model's ground state (2 spins and 18 couplings per cell, supercells of some thousands of spins): 53 s on 16 vCPUs (AMD EPYC).", "Together these used 3.0 vCPU-hours."]}}